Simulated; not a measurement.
{"formula": "Rh4Ge3P", "space_group": "Pm", "property": "orbital make-up of the electronic states", "method": {"name": "r²SCAN, with Löwdin's projections of the states", "program": "our DFT code", "known_error": "In our tests on 61 crystals, our DFT code and VASP agreed within 0.05 eV on a centre and 1 point on a share nine times in ten, but another choice of orbitals often changes a share by 10 to 60% of itself, and typically moves a centre by 0.1 eV, or by 0.3 for an early metal's d and 0.7 for a metal's p."}, "notes": ["Our DFT code projects the states on free atoms' orbitals, made orthogonal by Löwdin's method, and our own script averages over energy, so counts and shares are approximate.", "A shell's centre is the mean energy of the middle 80% of its filled states, over all its element's atoms, and its marks are the means around their 10% and 90% points. Its count includes its share of the bonds, so a formally empty shell has one too.", "Energies are from the Fermi level, and states are counted down to −12 eV, or −17 for Ge 4s, Ge 4p and P 3p. A shell may have gaps between its marks, so its centre is a mean and needn't be a level. Weight in a distant band can pull a mark far out, and the centre too.", "Densities of states are of both spins, and are converged to about 5%, except beside narrow peaks and in dips. Those at the Fermi level are averaged over about 0.1 eV, so beside a steep edge they take in its tail.", "The rest of the states lies in shells that aren't named, such as most elements' outer s, or in no orbital, as between the atoms. Most metals' empty p shells aren't projected on, so their neighbours' counts and shares take in part of that weight."], "structure": {"cell": {"a": 5.566, "b": 3.391, "c": 6.27, "beta": 90.27}, "sites": [["Rh", "1a", 0, 0, 0], ["Rh", "1a", 0.4846, 0, 0.0809], ["Rh", "1b", 0.0033, 0.5, 0.6104], ["Rh", "1b", 0.4928, 0.5, 0.5053], ["Ge", "1a", 0.1813, 0, 0.3708], ["Ge", "1a", 0.6912, 0, 0.7239], ["Ge", "1b", 0.8064, 0.5, 0.23], ["P", "1b", 0.3072, 0.5, 0.8703]], "relaxed_in": "r²SCAN", "starting_structure": "a guess, made by putting other elements into another crystal's structure, and relaxing or resizing it with learned potentials"}, "values": {"filled_shells": {"Rh 4d": {"electrons_per_atom": 8.3, "centre_eV": -2.92, "lower_mark_eV": -5.5, "upper_mark_eV": -1.0}, "Ge 4s": {"electrons_per_atom": 1.4, "centre_eV": -9.08, "lower_mark_eV": -11.1, "upper_mark_eV": -4.1}, "Ge 4p": {"electrons_per_atom": 2.6, "centre_eV": -3.83, "lower_mark_eV": -7.4, "upper_mark_eV": -0.9}, "P 3p": {"electrons_per_atom": 3.3, "centre_eV": -4.74, "lower_mark_eV": -6.9, "upper_mark_eV": -1.4}}, "states_at_the_fermi_level_per_eV_per_atom": 0.25, "mean_states_per_eV_per_atom_in_ranges_from_the_fermi_level": {"−1.5 to 0 eV": 0.73, "−0.3 to 0 eV": 0.34, "0 to 0.3 eV": 0.18, "0 to 1.5 eV": 0.28}, "shares_at_the_fermi_level_percent": {"Rh 4d": 57, "Ge 4p": 25, "P 3p": 8, "Ge 4s": 4, "the rest": 6}, "states_at_the_fermi_level_per_eV_per_atom_of_its_element": {"Rh 4d": 0.28, "Ge 4s": 0.026, "Ge 4p": 0.17, "P 3p": 0.15}}, "ground_state": {"method": "r²SCAN", "program": "our DFT code", "energy_above_hull_meV_per_atom": 15, "magnetic_order": "none"}, "notes_on_the_results": {"notes": ["Within 1.5 eV of the Fermi level the density of states, per eV and atom and averaged over about 0.1 eV, is highest (1.20) at −1.40 eV. Within 1.5 eV of the Fermi level it is lowest (0.16) at +0.40 eV.", "The remaining notes are on the crystal's structure and ground state.", "The crystal lies 15 meV per atom above another structure of this formula, one from our own calculations in space group Pmc2_1."]}, "run_times": {"this_property": ["Our DFT code, r²SCAN single point with density of states (8 atoms, 462 k-points, 2,508-point k-mesh for the density of states): 59 s on 16 vCPUs (AMD EPYC)."]}}